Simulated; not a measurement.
{"title": "C dissolved in Ru, between its sites and at its vacancies", "series": ["C in elemental metals, at vacancies", "C in elemental metals, between the sites", "Light impurities in Ru, at vacancies", "Light impurities in Ru, between the sites"], "method": "Plane-wave PAW DFT in VASP 6.6.1, in a neutral periodic cell of the ideal crystal, of fixed size, with no spin–orbit coupling. The supercells have no spin, though PBEsol tested the guest's main structures for a moment. The learned potentials PET-OMat-S 1.0 and PET-MAD-S 1.6 proposed structures and shaped the optimiser's steps, and give none of the values. r²SCAN relaxed them with quicker settings: a coarse 3×3×2 k-mesh, a smearing of 0.2 eV, a cutoff of 400 eV, and softer PAW datasets, some with fewer semicore shells. Those also gave the guest's force constants, by central differences with the host held still. Its final energies are single points at 500 eV, with the recommended or harder datasets, on a 6×6×5 mesh in the coarse mesh's density (Harris's energy), extrapolated from a smearing of 0.1 eV to none. For those each structure was given any symmetry that it had within 0.1 Å, and stretched to those datasets' lattice, which was relaxed at 800 eV. r²SCAN+rVV10, PBEsol and RPBE gave single points at those structures on the coarse mesh, stretched to each one's own lattice (for r²SCAN+rVV10 only to first order, by the pressure), and take r²SCAN's correction for the mesh and its force constants. Each relaxed its own gases and elements.", "search": "Each potential relaxed the guest from starts all over the crystal and within 2.8 Å of each vacancy, and shook the lowest forms. r²SCAN screened the unlike low ones by single points, and relaxed the likeliest. A lower form can be missed, and the guest meets no other defect or guest. Twenty random cases were searched again, harder and from another seed but with the same potentials. They gave no lower interstitial, and one trap that was 0.04 eV lower. ", "definitions": "A solution energy is that of putting one guest atom in the crystal, in the lowest form found, and is positive where that costs energy. It's static unless it has the zero-point energies, of the guest and the gas alone. At a vacancy the guest may take the empty site or lie beside it, and the removed atom joins the host. A binding energy is that gained when an interstitial guest meets a vacancy that is already there. A solubility is the guests per host atom in equilibrium with 1 bar of each named gas, for an ideal gas and guests that don't meet. Above about −2 it only says how far the guest's activity must fall for the solution to be dilute, and any compound that the guest forms with the host would cap it. Values at a temperature count the guest's own harmonic vibrations and its equivalent places, but not the host's vibrations, expansion, melting or changes of phase, which can be worth a decade or two. A relaxation volume is the defect's swelling of the crystal at a fixed shape: the rise in the cell's pressure times its volume, over the bulk modulus for an even scaling of the perfect crystal. A free crystal's can differ much where the crystal is anisotropic or its atoms shift under pressure, and a small one even in sign. The strain energy is roughly what the even swelling would release, and hasn't been taken off.", "known_errors": "The main method was set against measurements of B, C, N or O in metals, few of which are the metals of chips: 4 heats of solution were off by 35% on average (0.32 eV, at worst 0.76, and 1 too high), and their changes between hosts by 29%, with the right sign in 3 of the 3 large ones; 3 heats of solution under −2 eV were off by 3% on average (0.18 eV, at worst 0.25, and 2 too high), and their changes between hosts by 15%, with the right sign in 2 of the 2 large ones; 3 solubilities were off by 1.6 decades on average (at worst 1.6, and 1 too high). That missed our marks for the heats of solution. Any other quantity here is unchecked. In tests, a still finer mesh moved solution and binding energies by up to 0.07 eV (6%) in eight cases, harder datasets at 600 eV by up to 0.04 eV (1%) in six, and a self-consistent density moved five solution energies by up to 0.03 eV (1%). Seventeen metals' vacancies were within 3% of a second program's. The fine mesh's own correction can be 0.6 eV (20 to 60%), so the other methods, which borrow it, aren't wholly independent. The cell's size wasn't tested. Relaxation volumes come from the coarse mesh, and were up to 12% off for five interstitials, and probably about 20% for copper's vacancy, though one doubtful test gave 50%.", "host": {"name": "Ru", "structure": "hexagonal close-packed", "space_group": "P6_3/mmc (194)", "r²SCAN lattice constants, Å": [2.708, 2.708, 4.268], "r²SCAN bulk modulus, under a uniform stretch with no relaxation, GPa": 339, "supercell": "96 sites, about 11 Å or more from their images"}, "forms": {"as an interstitial": {"solution energy, eV": {"from diamond": {"static": {"r²SCAN": 1.64, "r²SCAN+rVV10": 1.68, "PBEsol": 1.59, "RPBE": 1.44}}, "from CH₄, leaving H₂": {"static": {"r²SCAN": 2.98, "r²SCAN+rVV10": 2.9, "PBEsol": 2.89, "RPBE": 2.89}, "with zero-point energies": {"r²SCAN": 2.43, "r²SCAN+rVV10": 2.35, "PBEsol": 2.35, "RPBE": 2.36}}}, "agreement": "r²SCAN, r²SCAN+rVV10, PBEsol and RPBE put the static solution energy from diamond from 1.44 to 1.68 eV, a spread of 15% of r²SCAN's value.", "log₁₀ of the solubility in this form": {"under CH₄ and H₂": {"100 °C": {"r²SCAN": -29.8, "r²SCAN+rVV10": -28.7, "PBEsol": -28.7, "RPBE": -28.8}, "400 °C": {"r²SCAN": -14.2, "r²SCAN+rVV10": -13.6, "PBEsol": -13.6, "RPBE": -13.7}, "800 °C": {"r²SCAN": -6.8, "r²SCAN+rVV10": -6.4, "PBEsol": -6.4, "RPBE": -6.4}}}, "r²SCAN's lowest form": {"form": "The guest lies 1.89 Å from the nearest site, which is one of Ru.", "guest's nearest atoms' distances, Å": {"Ru": [2.0, 2.0, 2.0, 2.0, 2.0, 2.0]}, "guest's Bader charge, e": -0.84, "guest's Bader volume, Å³": 6.7, "quanta of the guest's vibrations, meV": [69, 80, 80], "relaxation volume, Å³": 8.0, "strain energy of the fixed cell, eV": 0.05, "atoms around the guest (x y z from it, Å)": "Ru 0.00 1.67 -1.11; Ru -1.44 -0.83 -1.11; Ru 1.44 -0.83 -1.11; Ru -1.44 0.83 1.11; Ru 1.44 0.83 1.11; Ru 0.00 -1.67 1.11; Ru -2.74 1.58 -1.09; Ru 2.74 1.58 -1.09; Ru 0.00 -3.16 -1.09; Ru 0.00 3.16 1.09; Ru 2.74 -1.58 1.09; Ru -2.74 -1.58 1.09"}}, "at a vacancy": {"lone vacancy's formation energy, eV": {"r²SCAN": 2.8, "r²SCAN+rVV10": 2.97, "PBEsol": 3.03, "RPBE": 2.64}, "solution energy, with the making of the vacancy, eV": {"from diamond": {"static": {"r²SCAN": 3.49, "r²SCAN+rVV10": 3.65, "PBEsol": 3.66, "RPBE": 3.25}}, "from CH₄, leaving H₂": {"static": {"r²SCAN": 4.84, "r²SCAN+rVV10": 4.87, "PBEsol": 4.95, "RPBE": 4.69}, "with zero-point energies": {"r²SCAN": 4.27, "r²SCAN+rVV10": 4.3, "PBEsol": 4.4, "RPBE": 4.15}}}, "binding energy, eV": {"static": {"r²SCAN": 0.95, "r²SCAN+rVV10": 1.0, "PBEsol": 0.97, "RPBE": 0.83}, "with zero-point energies": {"r²SCAN": 0.97, "r²SCAN+rVV10": 1.01, "PBEsol": 0.98, "RPBE": 0.85}}, "agreement": "r²SCAN, r²SCAN+rVV10, PBEsol and RPBE put the static binding energy from 0.83 to 1.00 eV, a spread of 18% of r²SCAN's value.", "log₁₀ of the vacancies per host atom that would trap half of the guests": {"100 °C": {"r²SCAN": -13.9, "r²SCAN+rVV10": -14.6, "PBEsol": -14.2, "RPBE": -12.3}, "400 °C": {"r²SCAN": -8.2, "r²SCAN+rVV10": -8.5, "PBEsol": -8.3, "RPBE": -7.3}, "800 °C": {"r²SCAN": -5.5, "r²SCAN+rVV10": -5.7, "PBEsol": -5.6, "RPBE": -4.9}}, "log₁₀ of the solubility in this form, with vacancies in equilibrium": {"under CH₄ and H₂": {"100 °C": {"r²SCAN": -53.7, "r²SCAN+rVV10": -54.2, "PBEsol": -55.5, "RPBE": -52.1}, "400 °C": {"r²SCAN": -27.1, "r²SCAN+rVV10": -27.3, "PBEsol": -28.0, "RPBE": -26.1}, "800 °C": {"r²SCAN": -14.4, "r²SCAN+rVV10": -14.6, "PBEsol": -15.1, "RPBE": -13.9}}}, "in r²SCAN": {"form": "The guest lies 1.57 Å from the nearest site, which is one of Ru. Site with no atom of its own within 0.7 Å: Ru (1.6 Å from the guest).", "guest's nearest atoms' distances, Å": {"Ru": [1.98, 1.98, 1.98, 1.98, 2.23]}, "guest's Bader charge, e": -0.71, "guest's Bader volume, Å³": 8.7, "quanta of the guest's vibrations, meV": [40, 77, 82], "relaxation volume, Å³": 1.4, "strain energy of the fixed cell, eV": 0.0, "atoms around the guest (x y z from it, Å)": "Ru -0.21 -1.49 -1.28; Ru 1.19 0.93 -1.28; Ru -1.62 -0.70 0.91; Ru -0.20 1.75 0.91; Ru -1.59 0.92 -1.26; Ru 2.48 -1.43 -1.27; Ru 2.52 1.71 0.88; Ru -0.22 -3.04 0.88; Ru -0.19 -1.44 3.01; Ru 1.15 0.88 3.01"}}}, "run_times": ["a perfect crystal, relaxed in r²SCAN in VASP, 4 runs (2 atoms): 57 to 216 s each on 32 vCPUs (AMD EPYC, Intel Xeon).", "a perfect crystal, relaxed in PBEsol in VASP, 3 runs (2 atoms): 49 to 92 s each on 32 vCPUs (AMD EPYC).", "a perfect crystal, relaxed in RPBE in VASP, 3 runs (2 atoms): 35 to 131 s each on 32 vCPUs (AMD EPYC, Intel Xeon).", "a perfect crystal, relaxed in r²SCAN+rVV10 in VASP, 3 runs (2 atoms): 68 to 169 s each on 32 vCPUs (AMD EPYC, Intel Xeon).", "a reference gas, relaxed in r²SCAN in VASP, with its vibrations, 2 runs (2 to 5 atoms): 197 to 443 s each on 16 vCPUs (AMD EPYC).", "a reference gas, relaxed in PBEsol in VASP, with its vibrations, 2 runs (2 to 5 atoms): 195 to 223 s each on 16 vCPUs (AMD EPYC).", "a reference gas, relaxed in RPBE in VASP, with its vibrations, 2 runs (2 to 5 atoms): 90 to 269 s each on 16 vCPUs (AMD EPYC, Intel Xeon).", "a reference gas, relaxed in r²SCAN+rVV10 in VASP, with its vibrations, 2 runs (2 to 5 atoms): 550 to 2,214 s each on 16 vCPUs (AMD EPYC).", "single points in r²SCAN and r²SCAN+rVV10 in VASP, with Bader charges by critic2, and r²SCAN's levels on the fine mesh, 7 runs (95 to 97 atoms): 4,371 to 11,888 s each on 32 vCPUs (AMD EPYC, Intel Xeon).", "a PBEsol single point in VASP, on the coarse mesh, 7 runs (95 to 97 atoms): 1,315 to 2,835 s each on 16 vCPUs (AMD EPYC, Intel Xeon).", "a RPBE single point in VASP, on the coarse mesh, 7 runs (95 to 97 atoms): 2,048 to 3,279 s each on 16 vCPUs (AMD EPYC, Intel Xeon).", "a search for forms and paths with the learned potential PET-OMat-S 1.0, which only proposes structures (97 atoms): 611 s on 8 vCPUs (AMD EPYC).", "a search for forms and paths with the learned potential PET-MAD-S 1.6, which only proposes structures (97 atoms): 1,762 s on 8 vCPUs (AMD EPYC).", "the choice of the next runs, with any further paths from the learned potential PET-OMat-S 1.0, 3 runs: 2 s each on 4 vCPUs (AMD EPYC, Intel Xeon).", "a r²SCAN single point in VASP, to screen a proposed structure, 11 runs (96 to 97 atoms): 827 to 1,537 s each on 16 vCPUs (AMD EPYC, Intel Xeon).", "a r²SCAN relaxation in VASP, with the guest's force constants, 2 runs (96 to 97 atoms): 3,195 to 3,402 s each on 32 vCPUs (AMD EPYC, Intel Xeon).", "a r²SCAN search for a saddle in VASP, with the guest's force constants and a descent to its ends, 3 runs (97 atoms): 4,822 to 8,722 s each on 32 vCPUs (AMD EPYC, Intel Xeon).", "PBEsol single points in VASP, with and without spin, 3 runs (96 to 97 atoms): 3,066 to 3,975 s each on 16 vCPUs (AMD EPYC).", "a search for single sites' forms with the learned potential PET-MAD-S 1.6, which only proposes structures (95 atoms): 190 s on 4 vCPUs (AMD EPYC).", "a search for single sites' forms with the learned potential PET-OMat-S 1.0, which only proposes structures (95 atoms): 109 s on 4 vCPUs (AMD EPYC).", "a r²SCAN relaxation in VASP (95 atoms): 1,667 s on 32 vCPUs (AMD EPYC).", "a search for the guest's forms at a vacancy with the learned potential PET-OMat-S 1.0, which only proposes structures (96 atoms): 125 s on 8 vCPUs (AMD EPYC).", "a search for the guest's forms at a vacancy with the learned potential PET-MAD-S 1.6, which only proposes structures (96 atoms): 170 s on 8 vCPUs (Intel Xeon)."]}